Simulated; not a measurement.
{"title": "Electromigration barriers: the divacancy in Mo5Si3", "crystal": {"formula": "Mo5Si3", "structure": "W5Si3 type", "space group": "I4/mcm (140)", "r²SCAN conventional cell's edges in Å, and its angles": [9.641, 9.641, 4.894, 90.0, 90.0, 90.0]}, "method": "Plane-wave PAW DFT in our DFT code, in a periodic cell of 128 sites, at the perfect crystal's lattice at 0 K, with no spin–orbit coupling or zero-point energy. The learned potential PET-MAD proposed the starting structures, and gives none of the values. Structures and vibrations are r²SCAN's, without spin, with 0.25 eV of Gaussian smearing and k-points about 0.23 Å⁻¹ apart. Energies are single points on an interpolated mesh that is three times as fine, extrapolated from 0.15 eV of smearing to none, each with a search for lower electronic and magnetic states at 0.33 Å⁻¹. PBEsol and RPBE take those structures, scaled to their own volumes of the crystal. The smooth cutoff's middle is 450 eV in r²SCAN and 360 eV in the others. Each energy is corrected to zero pressure, by r²SCAN's stress and bulk modulus. The vibrations of form 2, the saddle of hop 9, the saddle of hop 10 and the saddle of hop 12 were run separately, in 85 minutes on an H100, and aren't among its listed runs.", "lab_check": "This method missed its lab check. The main method differed from the measured values of 12 energies of vacancies' formation and migration by 12% on average; 5 elements' activation energies of self-diffusion by 3% on average; 5 elements' diffusion coefficients at high temperatures by a factor of 6.9 on average (all too low); 7 tracers' activation energies in compounds by 27% on average (5 too high); and 4 tracers' diffusion coefficients in compounds by a factor of 110 on average (all too low). Those are in Al, Co, Cu, Mo, MoSi2, Ni2Si, Ni3Al, NiAl, TiAl and W, and we found no firm value for Ru, Rh or Ir. Only the compounds' tracers were outside our limits. Compounds were taken as exactly stoichiometric, though a slight excess of one element can move their energies by more than these misses.", "our_tests": "In r²SCAN, in five or six crystals of high symmetry, cells of over twice the size moved 24 single defects' formation energies by 2% on average (0.13 eV at most), and 10 vacancies' barriers by 2% (0.08 eV). One of those cells' 9 searches for an interstitial missed its lowest form, by 0.2 eV. Denser k-points moved such energies by under 1% on average, and prefactors by up to threefold. A second search, on another potential, repeated 20 of 20 defects' barriers, and VASP's single points differed on 13 by under 1% on average (0.04 eV at most). A search can still miss a lower form or route. ", "about": "As this defect travels it carries 1 Mo atom the other way and 1 Si atom the other way. A migration barrier is the highest saddle of the lowest route found on which the defect advances without end, over the lowest form that has the same atoms, which needn't lie on that route. How much it carries depends on its number too, so the activation energy adds its formation energy, with atoms taken from or given to the bulk. That is an effective energy at 300 °C, with the chemical potentials that the bulk's single defects set at the exact composition. Rates are from classical harmonic transition-state theory, with the forms in equilibrium with each other, and are poor for barriers under about 0.15 eV. All methods use r²SCAN's vibrations of all the free atoms, in which any mode under 1.0 THz counts as that, but for a saddle's unstable one. Diffusion is that of a walk on the listed hops. A hop with no prefactor of its own takes that of r²SCAN's limiting one, and a form with no vibrations of its own takes the entropy of r²SCAN's lowest. The walk's count of parallel paths can be threefold off. The temperatures stand for a working chip, an accelerated test and the hottest step in making its wiring, at zero pressure. The current's force isn't calculated here. Lengths are in Å, volumes in Å³, charges in e and moments in μB. Bader charges are rough, and are left out where the program found their basins unstable.", "search": {"about": "The potential tried hops of near atoms of either element into an empty site, and of two in a chain where one alone fell back. The defect had to stay within about 5 Å across, with at most three further misplaced atoms or empty sites. It sought no saddle over 7 eV. r²SCAN screened the likely hops by single points, and refined the lowest routes by climbing-image elastic bands.", "on the potential": {"forms": 232, "elastic bands": 639}, "in r²SCAN": {"single points": 36, "relaxations": 11, "elastic bands": 16}}, "effective formation energy of its lowest form, eV": {"r²SCAN": 2.65, "PBEsol": 2.84, "RPBE": 2.32, "spread": "0.52 eV, or 20% of their mean size"}, "binding energy of form 1 against its parts far apart (Si vacancy and Mo vacancy), in eV, positive if bound": {"r²SCAN": -0.01, "PBEsol": 0.0, "RPBE": 0.0}, "supercell": [[9.6412, -9.6412, 0.0], [-9.6412, -9.6412, 0.0], [9.6412, 0.0, -9.7875]], "perfect crystal, in r²SCAN": {"Si": {"mean Bader charge": -0.55, "mean Bader volume": 13.82}, "Mo": {"mean Bader charge": 0.33, "mean Bader volume": 14.42}}, "forms, with energies over each method's lowest": [{"form": 1, "energy, eV": {"r²SCAN": 0.0, "PBEsol": 0.0, "RPBE": 0.0}, "in r²SCAN": {"parts": [{"part": "Si vacancy", "site's multiplicity and symmetry": "4, 422", "neighbours": {"Si": "2 at 2.34", "Mo": "8 at 2.57"}, "neighbours in the perfect cell": {"Si": "2 at 2.45", "Mo": "8 at 2.59"}, "neighbours' mean Bader charges": {"Si": -0.62, "Mo": 0.33}}, {"part": "Mo vacancy", "site's multiplicity and symmetry": "4, -42m", "neighbours": {"Mo": "2 at 2.29, 8 at 3.03", "Si": "4 at 2.42"}, "neighbours in the perfect cell": {"Mo": "2 at 2.45, 8 at 3.02", "Si": "4 at 2.59"}, "neighbours' mean Bader charges": {"Mo": 0.32, "Si": -0.48}}], "the parts' distances from each other": [4.82], "structure": {"elements, in order": "Si47Mo79", "positions": [[6.4244, -11.2621, -4.9121], [-1.5563, -6.3703, -5.0775], [6.4284, -8.0287, -7.3455], [8.086, -12.9141, -7.1563], [4.8134, -14.4704, -3.7806], [1.6007, -6.4221, -2.4772], [3.2083, -11.2591, -2.458], [1.5421, -3.2779, -5.0753], [3.2118, -8.0315, -4.895], [-0.0029, -9.641, -1.2234], [-0.0075, -9.6503, -3.6674], [6.4284, -1.6127, -4.8887], [8.0335, -6.4272, -4.8804], [6.4245, -17.6622, -7.3213], [8.0338, -3.2139, -7.3543], [4.8283, -4.8137, -3.6565], [4.835, -4.8203, -6.1172], [6.4362, -11.2547, -0.0177], [-1.6025, -6.4244, -0.049], [6.4361, -8.0274, -2.4292], [8.036, -12.8625, -2.5075], [4.8284, -4.827, -8.5777], [4.8207, -14.4647, -1.2613], [1.606, -16.0626, -2.4246], [3.2166, -1.6024, -2.4477], [1.6177, -12.8585, -4.9017], [12.859, -8.0177, -4.9088], [9.6445, -9.641, -1.2235], [9.6477, -9.6333, -3.6673], [11.2589, -6.4243, -7.3326], [12.8529, -11.2515, -7.3397], [1.606, -3.2196, -0.022], [3.2084, -8.0231, 0.0119], [9.6409, -9.624, -6.1171], [9.6336, -9.6322, -8.5669], [-3.2202, -11.2472, 0.0301], [-1.6048, -16.0611, 0.0606], [-3.2203, -8.035, -2.4774], [-1.6026, -12.8578, -2.3982], [4.8135, -14.4525, -8.4538], [4.8205, -4.8172, -1.1855], [1.5427, -6.3645, -7.159], [3.218, -11.2654, -7.326], [1.6011, -12.8603, 0.0302], [-6.4247, -8.0386, 0.0008], [-0.0001, -9.6583, -6.1173], [0.0068, -9.6489, -8.5671], [2.1629, -10.3899, -4.8967], [12.311, -13.7365, -7.3546], [5.5722, -12.3122, -7.3097], [8.9093, -11.7963, -4.8863], [10.3676, -11.7932, -7.3559], [7.4755, -10.4139, -7.3291], [6.9679, -13.7536, -4.9068], [4.0927, -12.3126, -4.9166], [4.8207, -9.6333, -6.1119], [-2.6651, -5.5748, -2.4643], [7.486, -8.8965, -4.8919], [0.7267, -7.4897, -4.8781], [4.0816, -6.9745, -2.4436], [5.5602, -6.9741, -4.8909], [2.6695, -5.5469, -4.8797], [2.1589, -8.8952, -2.4453], [-0.7672, -7.4813, -2.4632], [4.8247, -9.6395, -3.6651], [-0.001, -4.8263, -3.8264], [11.7959, -10.4098, -4.9003], [2.662, -13.7409, -7.3215], [5.5608, -2.6665, -7.3435], [-0.7466, -11.8082, -4.8871], [0.7517, -11.8146, -7.3434], [7.4865, -0.7447, -7.3429], [6.9852, -4.0784, -4.8862], [4.053, -2.6668, -4.8989], [9.6351, -4.8205, -6.1174], [14.462, -9.6492, -6.1224], [2.1589, -10.3871, -0.0014], [2.6622, -4.0615, -2.4544], [5.5571, -12.3105, -2.4563], [-0.7383, -2.1676, -0.0189], [0.7637, -2.1635, -2.4544], [7.484, -10.3893, -2.4547], [-2.6575, -4.0864, -0.0189], [4.0817, -12.3077, -0.0032], [-0.0012, -4.8178, -1.3236], [4.8174, -9.6409, -1.2234], [6.9837, -5.5545, -2.4279], [-2.1654, -8.8705, -4.9053], [10.3931, -7.4674, -4.891], [4.0822, -16.618, -2.4509], [5.5706, -16.6104, -4.9248], [2.6627, -15.1831, -4.9137], [2.1608, -18.5311, -2.4541], [8.9028, -7.4732, -2.4281], [-4.8265, -9.6449, -3.6771], [-0.0008, -14.4576, -3.6385], [6.9852, -5.5627, -7.3484], [7.484, -8.8929, 0.0079], [0.7427, -7.4755, -0.0082], [13.7348, -6.9687, -7.3169], [5.5568, -6.9713, 0.0093], [2.6596, -5.5496, -0.0092], [11.804, -8.8929, -7.3373], [8.8943, -7.4742, -7.3475], [14.466, -9.6427, -8.5691], [9.6408, -4.8248, -8.5959], [-7.4804, -10.3922, 0.007], [2.6599, -13.7327, -2.4379], [-4.0786, -12.305, -2.4427], [-0.7669, -11.8012, 0.016], [0.7424, -11.8069, -2.4387], [-2.1632, -10.388, -2.4444], [-2.6649, -13.7075, 0.0175], [-5.559, -12.3052, 0.0042], [-0.001, -14.4644, -1.1236], [-4.8172, -9.6408, -1.2234], [6.9682, -15.1712, -7.3278], [-2.1633, -8.8941, -0.0022], [0.7638, -17.1191, 0.0073], [4.0536, -6.974, -7.3352], [-4.0787, -6.9771, -0.004], [2.6622, -15.2209, 0.0078], [2.1554, -8.8737, -7.3341], [8.9094, -17.1277, -7.3482], [4.8146, -9.6374, -8.5571], [9.6419, -14.4565, -8.4082]]}}}, {"form": 2, "energy, eV": {"r²SCAN": 0.01, "PBEsol": 0.0, "RPBE": 0.01}, "in r²SCAN": {"parts": [{"part": "Si vacancy", "site's multiplicity and symmetry": "4, 422"}, {"part": "Mo vacancy", "site's multiplicity and symmetry": "4, -42m"}], "the parts' distances from each other": [5.41], "its vibrations' entropy over form 1's, with thermal expansion, in k": 0.0, "its share of these defects at 300 °C": 0.64}}, {"form": 3, "energy, eV": {"r²SCAN": 0.95, "PBEsol": 1.05, "RPBE": 0.98}, "in r²SCAN": {"parts": [{"part": "Si vacancy", "site's multiplicity and symmetry": "8, m.2m"}, {"part": "Mo vacancy", "site's multiplicity and symmetry": "4, -42m"}], "the parts' distances from each other": [2.59]}}, {"form": 4, "energy, eV": {"r²SCAN": 1.04, "PBEsol": 1.05, "RPBE": 1.04}, "in r²SCAN": {"parts": [{"part": "Si vacancy", "site's multiplicity and symmetry": "4, 422"}, {"part": "Mo vacancy", "site's multiplicity and symmetry": "16, m.."}], "the parts' distances from each other": [2.59]}}, {"form": 5, "energy, eV": {"r²SCAN": 1.14, "PBEsol": 1.29, "RPBE": 1.22}, "in r²SCAN": {"parts": [{"part": "Si vacancy", "site's multiplicity and symmetry": "8, m.2m"}, {"part": "Mo vacancy", "site's multiplicity and symmetry": "16, m.."}], "the parts' distances from each other": [2.53]}}, {"form": 6, "energy, eV": {"r²SCAN": 1.34, "PBEsol": 1.43, "RPBE": 1.35}, "in r²SCAN": {"parts": [{"part": "Mo vacancy", "site's multiplicity and symmetry": "16, m.."}, {"part": "Mo vacancy", "site's multiplicity and symmetry": "4, -42m"}, {"part": "Mo on Si's site", "site's multiplicity and symmetry": "8, m.2m"}], "the parts' distances from each other, from an antisite's lattice site": [3.02, 2.8, 2.59], "other atoms far off any site, with that distance": [["Mo", 0.69]]}}, {"form": 7, "energy, eV": {"r²SCAN": 1.51, "PBEsol": 1.6, "RPBE": 1.48}, "in r²SCAN": {"parts": [{"part": "Mo vacancy", "site's multiplicity and symmetry": "4, -42m"}, {"part": "Mo vacancy", "site's multiplicity and symmetry": "16, m.."}, {"part": "Mo on Si's site", "site's multiplicity and symmetry": "8, m.2m"}], "the parts' distances from each other, from an antisite's lattice site": [4.78, 2.59, 2.53]}}, {"form": 8, "energy, eV": {"r²SCAN": 1.55, "PBEsol": 1.63, "RPBE": 1.59}, "in r²SCAN": {"parts": [{"part": "Si vacancy", "site's multiplicity and symmetry": "8, m.2m"}, {"part": "Mo vacancy", "site's multiplicity and symmetry": "16, m.."}], "the parts' distances from each other": [2.8]}}, {"form": 9, "energy, eV": {"r²SCAN": 1.86, "PBEsol": 1.89, "RPBE": 1.81}, "in r²SCAN": {"parts": [{"part": "Mo vacancy", "site's multiplicity and symmetry": "16, m.."}, {"part": "Mo vacancy", "site's multiplicity and symmetry": "16, m.."}, {"part": "Mo on Si's site", "site's multiplicity and symmetry": "8, m.2m"}], "the parts' distances from each other, from an antisite's lattice site": [2.72, 2.53, 2.53]}}, {"form": 10, "energy, eV": {"r²SCAN": 2.09, "PBEsol": 2.11, "RPBE": 2.06}, "in r²SCAN": {"parts": [{"part": "Mo vacancy", "site's multiplicity and symmetry": "16, m.."}, {"part": "Mo vacancy", "site's multiplicity and symmetry": "16, m.."}, {"part": "Mo on Si's site", "site's multiplicity and symmetry": "4, 422"}], "the parts' distances from each other, from an antisite's lattice site": [2.86, 2.59, 2.59], "other atoms far off any site, with that distance": [["Mo", 0.92]]}}, {"form": 11, "energy, eV": {"r²SCAN": 2.34, "PBEsol": 2.35, "RPBE": 2.29}, "in r²SCAN": {"parts": [{"part": "Mo vacancy", "site's multiplicity and symmetry": "16, m.."}, {"part": "Mo vacancy", "site's multiplicity and symmetry": "16, m.."}, {"part": "Mo on Si's site", "site's multiplicity and symmetry": "4, 422"}], "the parts' distances from each other, from an antisite's lattice site": [3.16, 2.59, 2.59], "other atoms far off any site, with that distance": [["Mo", 0.83]]}}], "hops, with energies likewise": [{"hop": 1, "from form": 2, "to form": 1, "moves": ["Si goes 2.23 Å along about ⟨001⟩, from Si's site to Si's site"], "saddle, eV": {"r²SCAN": 1.04, "PBEsol": 0.98, "RPBE": 0.91}}, {"hop": 2, "from form": 3, "to form": 7, "moves": ["Mo goes 2.19 Å, from Mo's site to Si's site"], "saddle, eV": {"r²SCAN": 1.88, "PBEsol": 1.94, "RPBE": 1.84}}, {"hop": 3, "from form": 1, "to form": 2, "moves": ["Mo goes 2.14 Å along about ⟨001⟩, from Mo's site to Mo's site"], "saddle, eV": {"r²SCAN": 2.02, "PBEsol": 1.95, "RPBE": 1.87}, "r²SCAN Vineyard prefactor from form 1, THz": 200.0}, {"hop": 4, "from form": 4, "to form": 10, "moves": ["Mo goes 1.97 Å, from Mo's site to off the sites"], "saddle, eV": {"r²SCAN": 2.32, "PBEsol": 2.27, "RPBE": 2.22}}, {"hop": 5, "from form": 5, "to form": 9, "moves": ["Mo goes 2.19 Å, from Mo's site to Si's site"], "saddle, eV": {"r²SCAN": 2.34, "PBEsol": 2.35, "RPBE": 2.27}}, {"hop": 6, "from form": 3, "to form": 6, "moves": ["Mo goes 2.17 Å, from Mo's site to Si's site"], "saddle, eV": {"r²SCAN": 2.36, "PBEsol": 2.37, "RPBE": 2.26}}, {"hop": 7, "from form": 8, "to form": 6, "moves": ["Mo goes 2.06 Å, from Mo's site to Si's site"], "saddle, eV": {"r²SCAN": 2.41, "PBEsol": 2.46, "RPBE": 2.35}}, {"hop": 8, "from form": 4, "to form": 11, "moves": ["Mo goes 2.0 Å, from Mo's site to Si's site"], "saddle, eV": {"r²SCAN": 2.68, "PBEsol": 2.64, "RPBE": 2.57}}, {"hop": 9, "from form": 7, "to form": 5, "moves": ["Mo goes 2.67 Å along about ⟨11-1⟩, from Si's site to Mo's site"], "saddle, eV": {"r²SCAN": 2.77, "PBEsol": 2.84, "RPBE": 2.68}, "r²SCAN Vineyard prefactor from form 1, THz": 0.5}, {"hop": 10, "from form": 3, "to form": 3, "moves": ["Si goes 4.2 Å along about ⟨110⟩, from Si's site to Si's site"], "saddle, eV": {"r²SCAN": 2.89, "PBEsol": 2.93, "RPBE": 2.85}, "r²SCAN Vineyard prefactor from form 1, THz": 78.0}, {"hop": 11, "from form": 4, "to form": 5, "moves": ["Si goes 3.6 Å along about ⟨-122⟩, from Si's site to Si's site"], "saddle, eV": {"r²SCAN": 2.98, "PBEsol": 2.82, "RPBE": 2.8}, "r²SCAN Vineyard prefactor from form 1, THz": 15.0}, {"hop": 12, "from form": 5, "to form": 8, "moves": ["Si goes 3.19 Å, from Si's site to Si's site"], "saddle, eV": {"r²SCAN": 3.07, "PBEsol": 3.04, "RPBE": 2.95}, "r²SCAN Vineyard prefactor from form 1, THz": 1.1}], "directions": {"in the basal plane": {"the hops in one period of r²SCAN's route, each in some orientation and sense": [11, 9, 2, 10, 2, 9, 11, 8, 8], "limiting hop": {"r²SCAN": 11, "PBEsol": 11, "RPBE": 11}, "migration barrier, eV": {"r²SCAN": 2.98, "PBEsol": 2.82, "RPBE": 2.8, "spread": "0.18 eV, or 6% of their mean size"}, "form 1 isn't on this route, whose barrier from its own lowest form is, in eV": {"r²SCAN": 2.03, "PBEsol": 1.88, "RPBE": 1.86}, "activation energy, with its formation, eV": {"r²SCAN": 5.64, "PBEsol": 5.65, "RPBE": 5.12, "spread": "0.53 eV, or 10% of their mean size"}, "r²SCAN migration volume": 2.7, "rates": {"r²SCAN unstable mode, i THz": 3.9, "r²SCAN Vineyard prefactor from form 1, in the fixed cell, THz": 15.0, "prefactor with thermal expansion, as used, THz": 48.0, "log10 of the passages over one such saddle each way, per second, over the number of defects in the lowest form": {"100 °C": {"r²SCAN": -26.6, "PBEsol": -24.4, "RPBE": -24.2, "spread": 2.4}, "300 °C": {"r²SCAN": -12.6, "PBEsol": -11.1, "RPBE": -11.0, "spread": 1.6}, "400 °C": {"r²SCAN": -8.7, "PBEsol": -7.4, "RPBE": -7.3, "spread": 1.4}}}, "log10 of the defect's own diffusion coefficient at 300 °C, in cm²/s": {"r²SCAN": -27.6, "PBEsol": -26.4, "RPBE": -26.2}, "limiting saddle, in r²SCAN": {"moving atoms": [{"element": "Si", "off the straight line": 0.99, "neighbours": {"Si": "1 at 2.38, 1 at 2.74, 1 at 2.85", "Mo": "1 at 2.48, 1 at 2.55, 1 at 2.71, 1 at 2.90"}, "Bader charge": -0.09, "Bader volume": 16.7}], "structure": {"elements, in order": "Si47Mo79", "positions": [[6.404, -11.2666, -4.8942], [-1.6029, -6.4611, -4.8744], [6.4205, -8.0406, -7.3394], [8.0224, -12.8622, -7.3395], [4.7669, -14.4303, -3.6774], [4.7675, -14.432, -6.1059], [1.6049, -6.4475, -2.4609], [3.198, -11.277, -2.4402], [1.6039, -3.2166, -4.8948], [3.1779, -8.1003, -4.9119], [-0.0104, -9.6528, -1.3353], [6.4595, -1.6024, -4.8753], [8.0628, -6.3936, -4.8956], [6.4276, -17.6716, -7.3144], [8.0178, -3.216, -7.336], [4.8218, -4.8243, -3.6692], [4.8198, -4.8282, -6.1123], [6.4277, -11.262, 0.0033], [-1.6143, -6.4421, -0.0247], [6.415, -8.0393, -2.4591], [8.022, -12.8544, -2.4434], [4.818, -4.8246, -8.5584], [4.814, -14.4671, -1.22], [1.6022, -16.0812, -2.439], [3.2035, -1.6158, -2.4423], [1.4809, -10.3168, -4.3529], [12.8515, -8.0174, -4.8974], [9.6335, -9.6438, -1.2198], [9.6342, -9.6456, -3.6701], [11.2472, -6.4377, -7.3473], [12.8447, -11.2604, -7.3449], [1.6032, -3.2215, 0.0271], [3.1993, -8.0409, -0.0052], [9.6342, -9.6459, -6.1255], [9.6336, -9.6421, -8.5967], [-3.2115, -11.257, -0.0179], [-1.6191, -16.081, 0.0189], [-3.2054, -8.0281, -2.4633], [-1.6191, -12.8345, -2.4587], [4.8112, -14.4619, -8.5621], [4.8188, -4.8192, -1.2233], [1.6103, -6.4497, -7.3121], [3.1869, -11.2607, -7.2896], [1.6048, -12.8636, -0.0106], [-6.446, -8.0423, 0.0299], [-0.0219, -9.6604, -6.0781], [-0.0088, -9.6491, -8.5467], [12.2939, -13.7279, -7.3321], [5.5574, -12.3023, -7.3395], [8.8857, -11.8096, -4.895], [10.3719, -11.8077, -7.3346], [7.4761, -10.3861, -7.3366], [6.9451, -13.7224, -4.8918], [3.9885, -12.2616, -4.8916], [9.6294, -14.4795, -6.1107], [4.8071, -9.6586, -6.119], [-2.6726, -5.5652, -2.4538], [7.4817, -8.8847, -4.8945], [0.7597, -7.5591, -4.8643], [4.0825, -6.9811, -2.4534], [5.5561, -6.9907, -4.8901], [2.6579, -5.5769, -4.8861], [2.1479, -8.9138, -2.4142], [-0.7322, -7.499, -2.4634], [4.7896, -9.6716, -3.6743], [-0.0086, -4.8255, -3.6698], [11.7965, -10.3823, -4.893], [2.6429, -13.7387, -7.3567], [5.5543, -2.6669, -7.3251], [-0.6918, -11.8493, -4.8896], [0.7154, -11.7978, -7.3284], [7.4722, -0.7474, -7.3472], [6.981, -4.0717, -4.889], [4.0806, -2.6632, -4.8924], [9.7148, -4.738, -6.0882], [14.4575, -9.6464, -6.1143], [2.1481, -10.3942, 0.0111], [2.659, -4.0829, -2.4481], [5.556, -12.307, -2.4431], [-0.7455, -2.1643, -0.0054], [0.7323, -2.1659, -2.4511], [7.471, -10.3798, -2.4547], [-2.6655, -4.0894, 0.006], [4.0701, -12.3083, 0.0017], [-0.0028, -4.8237, -1.2153], [4.8172, -9.6492, -1.2167], [6.9911, -5.5617, -2.4441], [-2.1515, -8.9221, -4.8709], [10.3899, -7.4815, -4.8927], [4.071, -16.619, -2.4407], [5.5472, -16.6019, -4.8856], [2.5934, -15.1639, -4.8916], [2.155, -18.5465, -2.4465], [8.8884, -7.4755, -2.4509], [-4.8294, -9.6387, -3.6676], [0.0667, -14.3854, -3.6936], [6.9905, -5.5704, -7.3403], [7.476, -8.9043, 0.0], [0.7321, -7.4884, -0.0007], [13.7093, -6.9763, -7.3438], [5.552, -6.9824, 0.0023], [2.6587, -5.5809, -0.022], [11.796, -8.9088, -7.337], [8.8934, -7.475, -7.3352], [14.46, -9.6436, -8.5595], [9.6354, -4.828, -8.5495], [-7.4903, -10.4005, -0.0056], [2.6459, -13.7527, -2.4152], [-4.0846, -12.2998, -2.456], [-0.7447, -11.8031, 0.0135], [0.7195, -11.8173, -2.4419], [-2.1588, -10.3582, -2.4627], [-2.6638, -13.7217, -0.0025], [-5.5719, -12.3024, 0.0117], [-0.0102, -14.4697, -1.2314], [-4.8292, -9.6387, -1.2227], [6.9594, -15.2071, -7.3273], [-2.1631, -8.9076, 0.0018], [0.737, -17.1276, 0.0006], [4.0825, -6.9823, -7.3352], [-4.0842, -6.9881, 0.0003], [2.6576, -15.2216, 0.0283], [2.1367, -8.922, -7.3611], [8.8983, -17.1382, -7.3343], [4.8138, -9.6563, -8.5674], [9.6385, -14.4729, -8.5657]]}}}, "along c": {"the hops in one period of r²SCAN's route, each in some orientation and sense": [3, 1, 3, 1], "limiting hop": {"r²SCAN": 3, "PBEsol": 3, "RPBE": 3}, "migration barrier, eV": {"r²SCAN": 2.02, "PBEsol": 1.95, "RPBE": 1.87, "spread": "0.15 eV, or 8% of their mean size"}, "activation energy, with its formation, eV": {"r²SCAN": 4.67, "PBEsol": 4.79, "RPBE": 4.19, "spread": "0.60 eV, or 13% of their mean size"}, "r²SCAN migration volume": -0.7, "rates": {"r²SCAN unstable mode, i THz": 3.7, "r²SCAN Vineyard prefactor from form 1, in the fixed cell, THz": 200.0, "prefactor with thermal expansion, as used, THz": 150.0, "log10 of the passages over one such saddle each way, per second, over the number of defects in the lowest form": {"100 °C": {"r²SCAN": -13.1, "PBEsol": -12.2, "RPBE": -11.0, "spread": 2.1}, "300 °C": {"r²SCAN": -3.6, "PBEsol": -3.0, "RPBE": -2.2, "spread": 1.4}, "400 °C": {"r²SCAN": -0.9, "PBEsol": -0.5, "RPBE": 0.2, "spread": 1.1}}}, "log10 of the defect's own diffusion coefficient at 300 °C, in cm²/s": {"r²SCAN": -18.9, "PBEsol": -18.4, "RPBE": -17.6}, "limiting saddle, in r²SCAN": {"moving atoms": [{"element": "Mo", "off the straight line": 0.06, "neighbours": {"Si": "2 at 2.40, 1 at 3.09, 1 at 3.14", "Mo": "2 at 2.83, 2 at 2.89"}, "Bader charge": 0.36, "Bader volume": 16.7}], "structure": {"elements, in order": "Si47Mo79", "positions": [[6.4188, -11.2404, -4.9047], [-1.72, -6.5217, -4.9072], [6.4334, -8.0246, -7.3615], [8.0696, -12.8886, -7.1664], [4.7699, -14.4702, -3.7602], [1.5644, -6.3853, -2.6126], [3.2128, -11.2604, -2.4513], [1.6899, -3.132, -4.8901], [3.2292, -8.049, -4.8871], [0.005, -9.6404, -1.2242], [0.0019, -9.6814, -3.6648], [6.4388, -1.6234, -4.8889], [8.0412, -6.4163, -4.8871], [6.4319, -17.6542, -7.2943], [8.0415, -3.2221, -7.3898], [4.8572, -4.8202, -3.6523], [4.8556, -4.8206, -6.1222], [6.4276, -11.2478, -0.0257], [-1.5911, -6.4121, -0.0949], [6.4362, -8.0308, -2.4211], [8.0776, -12.9098, -2.6732], [4.8183, -4.8256, -8.5734], [4.8206, -14.4599, -1.2545], [1.6012, -16.0585, -2.4195], [3.2065, -1.6121, -2.467], [1.6142, -12.8686, -4.9091], [12.8435, -8.015, -4.9093], [9.6365, -9.6431, -1.2223], [9.6431, -9.5972, -3.6645], [11.2497, -6.4152, -7.3726], [12.8512, -11.2543, -7.3139], [1.5954, -3.2297, -0.0635], [3.2186, -8.0302, 0.0025], [9.6437, -9.5934, -6.1264], [9.6389, -9.6391, -8.5678], [-3.2155, -11.2502, 0.0352], [-1.5958, -16.0541, 0.1033], [-3.2094, -8.0245, -2.5039], [-1.5973, -12.8622, -2.3933], [4.8232, -14.4579, -8.4467], [4.8215, -4.8247, -1.1829], [1.5627, -6.3841, -7.162], [3.2143, -11.2686, -7.3402], [1.5907, -12.8694, 0.0713], [-6.427, -8.0366, 0.01], [0.0035, -9.6822, -6.123], [0.0045, -9.6436, -8.5654], [2.1699, -10.4053, -4.8959], [12.2813, -13.737, -7.295], [5.5547, -12.3151, -7.3171], [8.8797, -11.7054, -4.906], [10.3697, -11.8166, -7.2961], [7.4795, -10.3926, -7.3417], [6.8501, -13.7263, -4.9361], [4.0939, -12.3151, -4.9242], [4.824, -9.6365, -6.1251], [-2.6523, -5.5396, -2.5062], [7.487, -8.8767, -4.8933], [0.7717, -7.5626, -4.8902], [4.0747, -6.9749, -2.4362], [5.5702, -6.9771, -4.8909], [2.7359, -5.585, -4.8892], [2.1618, -8.8884, -2.4378], [-0.7293, -7.4632, -2.5051], [4.8261, -9.6415, -3.6619], [-0.0488, -4.7955, -4.8968], [11.7965, -10.3283, -4.8928], [2.6611, -13.7448, -7.3364], [5.5713, -2.669, -7.3578], [-0.7352, -11.823, -4.8929], [0.7479, -11.8213, -7.3643], [7.4884, -0.7569, -7.3588], [6.9975, -4.0876, -4.8928], [4.1337, -2.6672, -4.8924], [9.6359, -4.8204, -6.1484], [14.4643, -9.6491, -6.1208], [2.1579, -10.3994, 0.0125], [2.643, -4.0961, -2.4883], [5.571, -12.3131, -2.4461], [-0.7564, -2.1702, -0.033], [0.7256, -2.1815, -2.4891], [7.4854, -10.4074, -2.4523], [-2.6584, -4.0711, -0.0318], [4.0685, -12.3105, 0.0134], [-0.0045, -4.8159, -1.4372], [4.8192, -9.6424, -1.2207], [6.991, -5.5593, -2.4147], [-2.1606, -8.9611, -4.9017], [10.3852, -7.4494, -4.8982], [4.071, -16.616, -2.4296], [5.4779, -16.6138, -4.916], [2.6537, -15.1805, -4.9291], [2.1545, -18.5233, -2.436], [8.8976, -7.4656, -2.4125], [-4.8263, -9.644, -3.6668], [0.0007, -14.4578, -3.6394], [6.9903, -5.5576, -7.3694], [7.4863, -8.8831, 0.0224], [0.7611, -7.4732, -0.0272], [13.7249, -6.9646, -7.3249], [5.5696, -6.9685, 0.0255], [2.6576, -5.5641, -0.022], [11.8036, -8.8814, -7.3534], [8.8997, -7.4661, -7.3732], [14.4675, -9.6406, -8.5579], [9.6399, -4.8224, -8.6692], [-7.4857, -10.4043, -0.012], [2.6529, -13.7285, -2.4207], [-4.0692, -12.3097, -2.4278], [-0.7587, -11.8071, 0.0324], [0.7494, -11.8143, -2.4257], [-2.1567, -10.3977, -2.4274], [-2.6577, -13.7155, 0.0311], [-5.5662, -12.3121, -0.0139], [-0.0013, -14.4641, -1.1177], [-4.8163, -9.6405, -1.2292], [6.9904, -15.1571, -7.2626], [-2.1556, -8.882, -0.0237], [0.7567, -17.1172, 0.0255], [4.0708, -6.9762, -7.3443], [-4.0673, -6.9721, -0.0215], [2.6549, -15.214, 0.027], [2.1577, -8.8914, -7.3438], [8.9149, -17.1041, -7.2868], [4.8172, -9.6393, -8.5674], [9.6384, -14.4606, -8.3508]]}}}}, "for reference, copper's vacancy, calculated alike": {"migration barrier, eV": {"r²SCAN": 0.81, "PBEsol": 0.82, "RPBE": 0.69}, "activation energy, with its formation, eV": {"r²SCAN": 1.96, "PBEsol": 2.07, "RPBE": 1.68}}, "doubts": ["Some of these results are doubtful; see the notes after them."], "notes_on_the_results": {"doubts": ["The potential's search left paths untried or unsettled that might be lower."]}, "run_times": ["r²SCAN relaxation of the crystal, and its stresses in each functional, in our DFT code (16 atoms): 428 s on 16 vCPUs (AMD EPYC).", "r²SCAN relaxation in our DFT code (128 atoms): 12 s on one H200.", "r²SCAN single point, with a search for lower electronic states, in our DFT code (128 atoms): 22 s on one H200.", "PBEsol single point, with a search for lower electronic states, in our DFT code (128 atoms): 13 s on one H200.", "RPBE single point, with a search for lower electronic states, in our DFT code (128 atoms): 14 s on one H200.", "r²SCAN vibrations in our DFT code, 2 runs (128 atoms): 22 to 25 s each on one H200.", "search for forms and paths on a learned potential (126 atoms): 5,930 s on 16 vCPUs (Intel Xeon).", "r²SCAN single points on proposed structures in our DFT code, 6 runs (126 atoms): 237 to 586 s each on 16 vCPUs (AMD EPYC, Intel Xeon).", "r²SCAN relaxation in our DFT code, 4 runs (126 atoms): 65 to 187 s each on 16 vCPUs (AMD EPYC, Intel Xeon, Intel Xeon 6975P-C).", "r²SCAN climbing-image elastic band in our DFT code, 2 runs (126 atoms): 1,318 to 2,591 s each on 16 vCPUs (Intel Xeon, Intel Xeon 6975P-C).", "r²SCAN climbing-image elastic band in our DFT code, 14 runs (126 atoms): 23 to 47 s each on one H100.", "r²SCAN relaxation in our DFT code, 7 runs (126 atoms): 10 to 18 s each on one H100.", "r²SCAN single point, with a search for lower electronic states, in our DFT code, 23 runs (126 atoms): 338 to 1,335 s each on 16 vCPUs (AMD EPYC, AMD EPYC 9755, AMD EPYC 9R45, Intel Xeon, Intel Xeon 6975P-C, Intel Xeon Platinum 8488C).", "PBEsol single point, with a search for lower electronic states, in our DFT code, 23 runs (126 atoms): 153 to 747 s each on 16 vCPUs (AMD EPYC, AMD EPYC 9755, Intel Xeon, Intel Xeon 6975P-C, Intel Xeon Platinum 8375C, Intel Xeon Platinum 8488C).", "RPBE single point, with a search for lower electronic states, in our DFT code, 23 runs (126 atoms): 148 to 1,306 s each on 16 vCPUs (AMD EPYC, AMD EPYC 9755, AMD EPYC 9R45, Intel Xeon, Intel Xeon 6975P-C).", "r²SCAN vibrations, for some of the atoms, in our DFT code, 21 runs (126 atoms): 135 to 231 s each on one H100."]}